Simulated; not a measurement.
{"property": "local vibrational modes of a defect", "host": "4H-SiC", "formula": "SiC", "defect": "P on a site of C paired with vanadium (V, which isn't a vacancy) on a site of Si", "symbol": "P_C–V_Si", "charge": "0", "space_group_of_the_host": "P6_3mc", "series": ["Local modes of P on a site of C paired with another defect, in 4H-SiC", "Local modes of P_C–V_Si in 4H-SiC, by charge", "Local modes of P_C–V_Si(0) across hosts"], "method": "Every value is calculated by DFT, and not measured, in the plane-wave PAW program VASP 6.6.1, and is in the meta-GGA r²SCAN unless it's under another method's name. The cell has 96 sites, on the lattice of r²SCAN in our DFT code, with one mean-value k-point, a cutoff of 500 eV and the PAW files C_GW_new, P_GW, Si and V_sv_GW. Each run began with a rough one in PBEsol. The form and spin that it starts from were the lowest at this charge in HSE06, in a search of many sites, shapes and spins in our DFT code, on an earlier build, in which this charge is stable for some Fermi levels. That leaves out states whose carrier spreads into the host's bands. Such a search misses a lower form in about 4% of cases. r²SCAN relaxed that start, and moved the light atom (P#1) by ±0.02 Å along three axes. The other force constants began as the perfect supercell's in r²SCAN, with guessed springs for new bonds. Those that a local mode needs were then calculated, by further moves along it, until at least 95% of it lay along calculated moves. That analysis is by our own code. To compare methods, the screened hybrid HSE06 and the GGAs PBEsol and RPBE were each set to relax the defect in that cell, and to move one light atom there along its stiffest axis. All keep that one lattice. Each method's own would change its values. There is no dispersion term, spin–orbit coupling, temperature or zero-point expansion of the lattice.", "lab_check": "For modes of heavier atoms, r²SCAN passed a check against 45 measured lines in semiconductors, with none in an oxide. It found no mode for one. Its harmonic values of the rest were 2.0% off on average and 9% at worst, and its changes between defects in one host were 8% off, with the right sign in 269 of the 270 that were over 3%. HSE06 was about 2% off, and PBEsol and RPBE 3 to 4% too low. Over both H and heavier atoms, 45 isotope shifts were 4.6% off. Most of the measured lines were read in abstracts, reviews and tables, and no mode in a gap of the host's bands was among them.", "known_error": "In 95 defects in oxides, nitrides and other crystals with wide gaps, a cell of about twice this size changed local modes by 0.5% on average and 2.6% at most, but for one that relaxed otherwise. A 2×2×2 k-mesh changed those of about 120 defects by 0.2% on average and 3% at most. Harder PAW files at 950 eV changed 115 defects' modes by 0.5% on average and 7% at most. Moving every atom changed three defects' by at most 0.2%. A mode near a band's edge can count as local in one cell and not in another, and one can be missed if it's weakly localised, above all in a gap, or if it lies mostly on a displaced neighbour. Under 1,000 cm⁻¹ HSE06's values, which come from its forces, are now and then rough. ", "definitions": "A local mode here lies outside the perfect crystal's phonon bands (over 1% above their top, or in a gap and 2.5% clear of them), and has at least 30% of its kinetic energy on the light atoms and their neighbours. The defect's other atoms may have modes of their own, which are given apart, and only where they were calculated and lie over 2% above the bands. The point group is that of the atoms within about 3 Å of the defect, to 0.05 Å. Modes that it makes degenerate are given as one, at their mean, since the cell's shape and its k-points can split them, and can lower the point group too. Wavenumbers are harmonic unless they're called anharmonic, and are for each element's commonest isotope. Whether a mode shows in infrared absorption or Raman scattering isn't calculated. A light atom's force constants and own wavenumbers are with every other atom held, along its three principal axes, and aren't lines of a spectrum. Its quartiles are those of the wavenumbers among which its kinetic energy along that axis is shared once all atoms move. Inside the host's bands these are rough, since they rest mostly on the perfect crystal's force constants, and are no sharp lines. A small v is a vacancy.", "notes": ["In the run with a net spin of 0 μB the energy stopped changing before the density was self-consistent, so that energy is rough."], "structure_in_r²SCAN": {"shape": "One P lies on a 4-fold site of C, with 3 Si at 2.15 Å and 1 V at 2.27 Å. One V lies 0.60 Å from a 4-fold site of Si, with 4 C at 1.99 to 2.46 Å and 1 P at 2.27 Å. Those two atoms are 2.27 Å apart.", "point_group": "C3v", "atoms_Å": {"P#1": "0.000 0.000 0.000", "Si#2": "1.699 -0.980 0.884", "Si#3": "-0.001 1.960 0.887", "Si#4": "-1.700 -0.980 0.884", "V#5": "-0.002 -0.002 -2.274"}, "largest_force_left_eV/Å": 0.004}, "electrons_in_r²SCAN": {"net_spin_μB": 2, "moments_in_the_atoms'_spheres_μB": {"V#5": 1.45}, "least_gap_within_one_spin_at_the_k_point_eV": 1.33, "energies_of_other_net_spins_above_it_unrelaxed_eV": {"0 μB, with every electron paired (opposed spins weren't tried, and may lie lower)": 1.03, "4 μB": 2.65}}, "top_of_the_host's_phonon_bands_in_r²SCAN": "956 cm⁻¹, from the force constants of a perfect cell of 160 sites. Those lack the long-range field of the longest longitudinal optical waves, which may lie higher, or in a gap. Without that field a gap among the optical bands can also close, and a mode in it then isn't listed.", "local_modes": "In r²SCAN none was found about P#1, whose motion is shared among the host's own modes, or only weakly localised.", "light_atoms_in_r²SCAN": [{"atom": "P#1", "neighbours_Å": {"Si#2": 2.151, "Si#3": 2.152, "Si#4": 2.152, "V#5": 2.274}, "principal_axes": [{"axis": "-0.25 -0.97 -0.03", "force_constant_eV/Å²": 24.1, "own_wavenumber_cm⁻¹": 460, "quartiles_cm⁻¹": [260, 410, 600]}, {"axis": "-0.97 0.25 -0.03", "force_constant_eV/Å²": 23.9, "own_wavenumber_cm⁻¹": 458, "quartiles_cm⁻¹": [260, 420, 590]}, {"axis": "-0.03 -0.02 1.00", "force_constant_eV/Å²": 22.3, "own_wavenumber_cm⁻¹": 442, "quartiles_cm⁻¹": [280, 460, 540]}]}], "own_wavenumber_of_P#1_along_its_stiffest_axis": {"by_method_cm⁻¹": {"r²SCAN": 460, "HSE06": 460, "PBEsol": 437, "RPBE": 447}, "methods'_range_as_%_of_their_mean": 5.1}, "bonds_by_method_Å": {"mean from P#1 to Si#2, Si#3 and Si#4": {"r²SCAN": 2.152, "HSE06": 2.153, "PBEsol": 2.165, "RPBE": 2.16}}, "host_crystal": {"primitive_cell_Å": ["3.0779 0.0000 0.0000", "-1.5390 2.6655 0.0000", "0.0000 0.0000 10.0772"], "supercell_matrices": {"96 sites": [[4, 2, 0], [-2, 2, 0], [1, 2, 1]]}}, "run_times": ["r²SCAN relaxation, force constants and local modes, in VASP, in the small cell (96 atoms): 2,453 s on 16 vCPUs (AMD EPYC).", "HSE06 relaxation and displacements, in VASP, in the small cell (96 atoms): 6,367 s on 32 vCPUs (AMD EPYC).", "PBEsol relaxation and displacements, in VASP, in the small cell (96 atoms): 605 s on 16 vCPUs (Intel Xeon).", "RPBE relaxation and displacements, in VASP, in the small cell (96 atoms): 672 s on 16 vCPUs (AMD EPYC).", "r²SCAN single point at another spin, in VASP, in the small cell, 2 runs (96 atoms): 149 to 263 s each on 16 vCPUs (AMD EPYC, Intel Xeon)."]}